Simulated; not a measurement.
{"reaction": "Zr(CH3O)2Cl2 + CH3OH → Zr(CH3O)3Cl + HCl", "what": "Protolysis in the gas: the CH3O of CH3OH takes the place of Cl on Zr, and that leaves with its H.", "about": "One reaction of two uncharged molecules in the gas. The first is a precursor for atomic layer or chemical vapour deposition, a fragment of one or the product of its earlier exchanges, and the other a co-reactant, etchant, by-product or radical that it may meet. Such reactions run where doses overlap, and are only analogues of those on a surface. The reaction was listed by rule, so the same pair may react faster in another way, and its molecules may never have been made. Each is taken as a monomer, though some, such as BH3 and many of Al's, dimerise. Formulas show which atoms are joined, and no multiple bonds.", "method": {"program": "PySCF 2.15.1, in Gaussian basis sets with density fitting. Elements beyond Kr have scalar-relativistic core potentials, and lighter ones no relativity.", "search": "The learned potential OrbMol-v2 searched each molecule's shapes, conformers and spins. It sought the path from random guesses with the bonds half made, and by drawing the free molecules together, and followed each saddle down on both sides. Isomers of one complex are taken to interconvert freely.", "structures": "The lowest few forms of each molecule and the lowest path's saddles were relaxed in ωB97X-D3(BJ), in def2-TZVP with def2-SVP on C and H. So were that path's intermediates, and the reactants' complex and the deepest one where the potential binds them by over 34 kJ/mol, in one whole spin. That functional also gave the harmonic vibrations (by finite differences), the dipoles, the Mayer bond orders and the Hirshfeld charges, whose free atoms are spherical, spin-restricted Hartree–Fock ones.", "energies": "Single points on those structures in def2-TZVPD, with no counterpoise correction. ωB97M-V is the main method, and each molecule has the spin that is lowest in it. Open shells are unrestricted, and so is a singlet saddle, pair's complex or molecule with a partly filled d shell, where ωB97X-D3(BJ) finds that lower. Those states were tested for stability only in that functional, from which the others start. The d⁰ molecules of Cr, Ru and Os were tested too, unless a doubt says otherwise, but are taken as open shells only where all four functionals prefer that by 8 kJ/mol or more, since exact exchange favours it. Other singlet molecules are restricted and untested. r²SCAN has no exact exchange, and usually puts barriers too low. Spin–orbit coupling is left out, but for the levels of free O, OH and halogen atoms, which are from separate first-order PBE0 runs in our DFT code.", "CCSD(T)": "On restricted Hartree–Fock orbitals with a frozen core, in def2-TZVPP, plus MP2's change on going to def2-QZVPP. It isn't extrapolated to a complete basis. Transition metals' outer s and p shells, and the d shells of Ga to Br and In to I, are correlated in these valence bases with no counterpoise correction, which overbinds their saddles and complexes (by up to 26 kJ/mol, or 39%, in a few tests in MP2).", "thermal_terms": "Ideal gases at 1 bar, of rigid rotors with unscaled harmonic vibrations, each in one conformer. The entropy of modes under about 100 cm⁻¹ is damped by Grimme's formula. All the methods share these terms.", "rates": "Transition-state theory from the free reactants over each saddle, with Eckart's tunnelling. That is in series with their meeting, as hard spheres 5 Å across, and with the products' parting, by detailed balance with such a meeting (or for a single product, with its falling apart at kT/h). They're forward rates, in the limit of high pressure, with any complex in a steady state. An error of 10 kJ/mol changes one eightfold at 300 °C. The shared entropies' error can be tenfold too, and isn't in the spread."}, "known_errors": ["Against measurements on small molecules, ωB97M-V missed three of our five marks. Its reaction enthalpies are off by 7 kJ/mol on average (8%) in 27 cases with no transition metal, which passed, and by 20 (24%) in 14 with one, which missed. Its 16 rates of abstraction are off threefold on average, which passed. Its 12 other rates are off twentyfold, and their changes between like cases by 106%, which missed. The worst are its only two of transition metals: Ti(NMe2)4 with NH3 is ten million times too slow, for no known reason, and Fe(CO)4 with H2, which changes spin, 20,000 times too fast. Its 20 activation energies are off by 7 kJ/mol (42%), which missed. In that order CCSD(T), which lacks that Ti case, is off by 6%, 16%, elevenfold, eightfold and 21%. Four more cases have no calculated rate. Nearly all the rates are of silanes and germanes, and none is of Mo, W, Ru, Rh or Ir, nor of an exchange between centres, a silylation, an addition to an oxo or a transfer of O.", "In 47 random cases with a rate, most of them small, a separate search from other random starts gave one over ten times higher in 1 (2%), by 300,000 times, and over ten times lower in 2.", "DFT refines only the potential's lowest saddle for a stage, unless that fails. "], "molecules": {"Zr(CH3O)2Cl2": {"spin": "singlet", "reacting_bonds": ["Zr–Cl 2.37 Å, order 0.97"], "charges_e": ["Zr +0.75"], "dipole_D": 4.43, "symmetry_number": 2}, "CH3OH": {"spin": "singlet", "reacting_bonds": ["H–O 0.96 Å, order 0.98"], "dipole_D": 1.78, "symmetry_number": 1}, "Zr(CH3O)3Cl": {"spin": "singlet", "reacting_bonds": ["Zr–O 1.91 Å, order 0.92"], "charges_e": ["Zr +0.81"], "dipole_D": 3.9, "symmetry_number": 3}, "HCl": {"spin": "singlet", "reacting_bonds": ["H–Cl 1.28 Å, order 0.99"], "dipole_D": 1.26, "symmetry_number": 1}}, "reaction_enthalpy_at_298_K_kJ_mol": {"ωB97M-V": 22.1, "PW6B95-D3(BJ)": 24.2, "PBE0-D3(BJ)": 27.1, "r²SCAN-D4": 25.0, "CCSD(T)": 20.4, "range": "6.7 kJ/mol, 28% of their mean size", "signs": "agree"}, "of_which_zero_point_kJ_mol": -12.0, "reaction_entropy_at_298_K_J_mol_K": -13.6, "ωB97M-V_reaction_free_energy_at_1_bar_kJ_mol": {"100 °C": 27.8, "200 °C": 30.1, "300 °C": 32.4, "400 °C": 34.7}, "paths": [{"whole_spin": "singlet", "tries": 184, "path": "The lowest found. A lower one may exist.", "stages": [{"imaginary_mode_cm-1": "107i", "enthalpy_over_the_free_reactants_at_298_K_kJ_mol": {"ωB97M-V": 8.3, "PW6B95-D3(BJ)": 12.2, "PBE0-D3(BJ)": 8.1, "r²SCAN-D4": 1.4, "CCSD(T)": 7.0, "range": "10.8 kJ/mol, of values near zero", "signs": "too near zero to tell"}, "of_which_zero_point_kJ_mol": -7.4, "entropy_at_298_K_J_mol_K": -164.2, "parting": ["Zr–Cl 3.02 Å, order 0.27", "H–O 1.53 Å, order 0.14"], "forming": ["Zr–O 2.01 Å, order 0.70", "H–Cl 1.36 Å, order 0.78"], "charge_on_the_first_reactants_atoms_e": 0.03, "structure_Å": "Zr 0.00 0.00 0.00; C -0.67 -2.93 -1.29; H -0.03 -3.72 -0.87; H -1.72 -3.27 -1.26; H -0.38 -2.76 -2.34; O -0.53 -1.74 -0.55; C 3.26 0.21 0.15; H 3.51 0.31 -0.92; H 3.68 1.07 0.70; H 3.72 -0.72 0.54; O 1.87 0.17 0.32; Cl -1.09 0.42 2.07; Cl 0.90 0.17 -2.88; C -1.69 2.58 -1.00; H -1.16 3.52 -1.24; H -2.52 2.45 -1.71; H -2.10 2.65 0.02; O -0.79 1.49 -1.09; H 0.01 1.04 -2.32"}], "lowest_complexes_found": [{"what": "the reactants' complex", "enthalpy_over_the_free_reactants_at_298_K_kJ_mol": {"ωB97M-V": -68.8, "PW6B95-D3(BJ)": -61.8, "PBE0-D3(BJ)": -62.1, "r²SCAN-D4": -67.2, "range": "7.0 kJ/mol, 11% of their mean size", "signs": "agree"}, "entropy_at_298_K_J_mol_K": -151.9, "parting": ["Zr–Cl 2.43 Å, order 0.84", "H–O 0.97 Å, order 0.94"], "forming": ["Zr–O 2.34 Å, order 0.27", "H–Cl 2.65 Å, order 0.02"], "charge_on_the_first_reactants_atoms_e": -0.22}]}], "rates": {"°C": [100, 200, 300, 400], "log10_rate_constant_cm3_per_molecule_and_s": {"ωB97M-V": [-16.3, -15.9, -15.7, -15.5], "PW6B95-D3(BJ)": [-16.8, -16.3, -16.0, -15.8], "PBE0-D3(BJ)": [-16.2, -15.9, -15.6, -15.5], "r²SCAN-D4": [-15.3, -15.1, -15.0, -14.9], "CCSD(T)": [-16.1, -15.8, -15.5, -15.4], "range": [1.5, 1.2, 1.0, 0.9]}, "ωB97M-V_log10_chance_per_collision": [-6.9, -6.6, -6.4, -6.2], "ωB97M-V_limited_at_300_°C_by": "a saddle", "ωB97M-V_tunnelling_factor_at_the_highest_saddle": [1.0, 1.0, 1.0, 1.0]}, "run_times": ["search over shapes, conformers and spins, with the learned potential OrbMol-v2, 4 runs (2 to 17 atoms): 10 to 37 s each on 4 vCPUs (AMD EPYC).", "ωB97X-D3(BJ) relaxations and vibrations, and single points in four functionals, in PySCF, 2 runs (13 to 17 atoms): 738 to 1,069 s each on 8 vCPUs (AMD EPYC, Intel Xeon).", "ωB97X-D3(BJ) relaxations and vibrations, and single points in four functionals, in PySCF, 2 runs (2 to 6 atoms): 8 to 31 s each on 4 vCPUs (AMD EPYC).", "search for a reaction's path, with the learned potential OrbMol-v2, 2 runs (19 atoms): 736 to 779 s each on 16 vCPUs (AMD EPYC).", "ωB97X-D3(BJ) saddle search and vibrations, and single points in four functionals, in PySCF (19 atoms): 771 s on 16 vCPUs (AMD EPYC).", "ωB97X-D3(BJ) relaxation of a complex, its vibrations, and single points in four functionals, in PySCF (19 atoms): 1,916 s on 16 vCPUs (AMD EPYC).", "CCSD(T) in a triple-zeta basis, and MP2 in that and a quadruple-zeta one, in PySCF, 2 runs (17 to 19 atoms): 3,257 to 7,241 s each on 32 vCPUs (AMD EPYC).", "CCSD(T) in a triple-zeta basis, and MP2 in that and a quadruple-zeta one, in PySCF (13 atoms): 2,292 s on 16 vCPUs (AMD EPYC).", "CCSD(T) in a triple-zeta basis, and MP2 in that and a quadruple-zeta one, in PySCF, 2 runs (2 to 6 atoms): 4 to 21 s each on 4 vCPUs (AMD EPYC)."]}